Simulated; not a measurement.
{"series": "Pairs of Te on a site of As with a defect on a site of As in zinc-blende GaAs, at the charge 0", "what_changes": "the partner", "about": "These values are gathered from the members' own records, and the series may have further members that aren't given here. A pair of members is compared in the methods that have both. The methods disagree on it if two put it in opposite orders, each by more than any stated margin, and it's otherwise too close to tell if one is within that margin. Signs are counted likewise. A percentage is null where the mean size is within the margin. Agreement between methods doesn't show that they're right.", "quantities": [{"quantity": "the relaxation volume, in Å³", "methods_and_checks": ["Plane-wave PAW DFT, from supercells' stresses, with each method on its own lattice. Against measurements, and as a share of their mean size, HSE06 missed the volumes of 12 dopants in Si, Ge, GaAs and diamond by 20% on average, the pressure shifts of 16 levels in Si, Ge, GaAs and InP by 19%, and the traceless dipoles of 6 defects in Si and diamond by 26%, with every clear sign right. Most of those levels' shifts are largely the band's own. No other host was checked, and so no oxide or nitride."], "members": [{"member": "C on a site of As", "HSE06": -15.7, "DD-r²SCAN": -14.6, "r²SCAN": -14.6}, {"member": "Ga on a site of As", "HSE06": 17.8, "DD-r²SCAN": 17.0, "r²SCAN": 17.0}, {"member": "Si on a site of As", "HSE06": 11.8, "DD-r²SCAN": 11.9, "r²SCAN": 11.9}], "agreement": {"margin": 0.7, "all methods": {"on_each_member's_sign": {"agree": 3, "disagree": 0}, "on_each_pair's_order": {"agree": 3, "disagree": 0}}, "DD-r²SCAN against HSE06": {"on_each_member's_sign": {"agree": 3, "disagree": 0}, "on_each_pair's_order": {"agree": 3, "disagree": 0}, "mean_difference": 0.133, "mean_absolute_difference_as_percent_of_the_mean_size": 4.4, "mean_absolute_difference_in_changes_between_members_as_percent_of_their_mean_size": 5.7}, "r²SCAN against HSE06": {"on_each_member's_sign": {"agree": 3, "disagree": 0}, "on_each_pair's_order": {"agree": 3, "disagree": 0}, "mean_difference": 0.133, "mean_absolute_difference_as_percent_of_the_mean_size": 4.4, "mean_absolute_difference_in_changes_between_members_as_percent_of_their_mean_size": 5.7}}}]}